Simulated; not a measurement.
{"material": "amorphous Sb₁₁Ge₈Te₆₉.₇Se₁₁.₃", "family": "chalcogenide glasses", "design": {"Ge": 8, "As": 0, "Sb": 11, "Si": 0, "Ga": 0, "chalcogens": {"Te": 86, "Se": 14}}, "nominal_atomic_percent": {"Sb": 11, "Ge": 8, "Te": 69.66, "Se": 11.34}, "method": "One small cell of this glass, which a learned potential quenched from the melt. r²SCAN-D3 in the DFT code relaxed the atoms without spin, in a cell whose volume the potential had set, and HSE06 was run on the result. A gap lies between a cell's highest filled and lowest empty levels at Γ. The gap without tail states leaves about four orbitals per hundred atoms out of each band. The formation energy is from the elements' crystals, with no correction. The quench is many orders of magnitude faster than any real melt's, and the glass has no hydrogen or pores, so a deposited film may be denser or lighter. This composition may crystallise or unmix when it is really melted. In tests r²SCAN-D3 lowered the potential's resting cells by 20 to 75 meV/atom, so the potential's structures are approximate.", "check_against_measurements": "None of these values has been checked against measurements.", "atoms_in_the_cell": {"Ge": 6, "Sb": 8, "Se": 9, "Te": 54}, "shows_crystalline_order": false, "formation_energy_ev_per_atom": 0.033, "r2scan_gap_ev": 0.249, "r2scan_gap_without_tail_states_ev": 0.867, "hse06_gap_ev": 0.359, "hse06_gap_without_tail_states_ev": 1.156, "relaxation": {"converged": true, "steps": 14, "energy_change_ev": -3.068, "largest_force_left_ev_per_angstrom": 0.045}, "structure_from_the_learned_potential": {"cubic_cell_side_angstrom": 13.895, "positions_angstrom": {"Ge": [[1.755, 13.096, 10.503], [6.5, 4.1, 9.436], [7.777, 4.419, 6.24], [1.604, 1.621, 12.481], [13.795, 0.203, 1.562], [6.291, 11.733, 3.789]], "Sb": [[11.32, 0.744, 11.82], [5.434, 3.091, 5.859], [10.092, 9.602, 4.816], [2.959, 8.169, 11.641], [1.564, 4.808, 5.846], [8.621, 5.476, 12.414], [10.517, 12.636, 2.058], [3.449, 9.884, 4.589]], "Se": [[4.523, 12.188, 5.319], [4.46, 8.562, 6.868], [0.431, 1.21, 10.414], [2.777, 13.44, 12.62], [3.431, 13.102, 8.812], [8.28, 5.296, 8.406], [7.096, 3.504, 11.638], [0.259, 2.268, 0.454], [0.359, 11.17, 10.33]], "Te": [[0.181, 6.698, 3.345], [6.069, 13.422, 1.806], [12.293, 10.614, 3.048], [4.399, 5.673, 9.228], [8.731, 12.15, 4.744], [11.112, 7.529, 0.568], [0.613, 7.512, 7.749], [0.752, 6.512, 10.863], [10.164, 12.218, 10.757], [0.671, 12.177, 6.073], [2.161, 13.344, 2.614], [4.023, 4.242, 2.587], [12.003, 12.687, 6.978], [11.797, 4.178, 12.481], [0.215, 8.862, 5.171], [5.874, 11.617, 13.596], [7.025, 11.497, 7.829], [2.187, 2.312, 4.411], [8.545, 10.809, 13.791], [8.758, 13.538, 8.781], [5.272, 6.26, 0.938], [4.569, 2.362, 0.462], [3.249, 3.612, 12.287], [9.147, 1.009, 13.715], [12.812, 3.365, 6.252], [2.731, 3.69, 8.235], [2.195, 10.694, 1.909], [2.796, 7.511, 0.573], [8.102, 4.709, 1.236], [6.572, 7.532, 12.239], [9.494, 2.555, 5.538], [7.719, 9.011, 10.116], [2.635, 9.353, 8.447], [7.878, 6.29, 4.388], [5.784, 9.319, 3.001], [10.463, 2.246, 9.471], [12.174, 4.546, 9.765], [11.319, 6.334, 3.77], [11.536, 5.769, 6.563], [7.75, 8.376, 6.204], [7.229, 1.591, 4.192], [11.343, 9.204, 12.223], [1.541, 0.883, 6.802], [10.275, 2.932, 1.467], [4.027, 6.179, 4.851], [5.179, 11.533, 9.955], [8.669, 8.685, 1.717], [11.165, 10.121, 7.426], [10.206, 7.698, 10.168], [12.625, 12.405, 13.826], [6.127, 1.793, 8.258], [12.061, 0.719, 3.446], [13.821, 5.983, 13.511], [1.135, 10.127, 12.565]]}}, "structure_relaxed_by_dft": {"cubic_cell_side_angstrom": 13.895, "positions_angstrom": {"Ge": [[1.8, 12.857, 10.475], [6.5, 3.778, 9.421], [7.788, 4.378, 6.33], [1.601, 1.558, 12.244], [13.868, 0.165, 1.432], [6.443, 12.058, 3.84]], "Sb": [[11.434, 0.781, 11.827], [5.345, 3.297, 5.989], [9.923, 9.817, 4.727], [2.837, 7.524, 11.415], [1.483, 4.828, 5.949], [8.439, 5.461, 12.224], [10.515, 12.557, 1.919], [3.671, 10.496, 5.142]], "Se": [[4.784, 12.895, 5.315], [4.665, 9.033, 7.183], [0.487, 0.948, 10.162], [2.722, 13.364, 12.61], [3.518, 12.713, 8.817], [8.265, 5.181, 8.544], [6.849, 3.447, 11.728], [0.24, 2.177, 0.217], [0.44, 10.917, 10.614]], "Te": [[0.072, 6.476, 3.539], [6.307, 13.505, 1.644], [12.121, 10.539, 3.049], [4.591, 5.456, 8.706], [8.86, 12.484, 4.817], [10.832, 7.315, 0.641], [0.667, 7.489, 7.58], [0.09, 6.809, 10.75], [10.263, 12.264, 10.79], [0.527, 12.413, 5.743], [2.367, 13.43, 2.325], [3.823, 4.094, 2.464], [11.959, 12.829, 7.085], [11.477, 4.134, 12.242], [0.979, 8.695, 4.886], [6.016, 11.376, 13.842], [7.159, 11.521, 8.037], [1.718, 2.367, 4.274], [8.74, 10.679, 13.573], [9.107, 13.546, 8.594], [5.065, 6.239, 1.074], [4.397, 2.15, 0.312], [3.322, 3.448, 12.011], [9.189, 0.868, 13.585], [12.499, 3.363, 6.447], [2.449, 3.767, 8.535], [2.069, 10.738, 2.337], [2.634, 7.46, 0.406], [8.087, 4.825, 1.076], [6.349, 7.564, 12.174], [9.34, 2.476, 5.379], [7.883, 9.029, 10.366], [2.514, 9.449, 8.476], [7.89, 6.453, 4.706], [5.8, 9.568, 3.513], [10.23, 2.328, 9.655], [12.455, 4.021, 9.525], [11.088, 6.517, 4.02], [11.457, 5.881, 6.738], [8.236, 8.296, 6.778], [6.968, 2.358, 3.792], [11.597, 9.265, 12.711], [1.673, 0.84, 6.633], [10.022, 2.722, 1.532], [3.857, 6.001, 4.775], [5.566, 11.876, 10.246], [8.457, 8.625, 1.561], [11.195, 10.201, 7.264], [10.51, 7.973, 10.501], [12.682, 12.315, 13.813], [6.112, 1.559, 8.161], [12.053, 0.823, 3.186], [13.565, 5.692, 13.314], [1.968, 9.968, 12.542]]}}, "run_times": ["a learned potential's quench at 0.5 K/ps in LAMMPS, 4 melts to a run, 4 runs (399 to 401 atoms): 4,195 to 4,551 s each on 4 vCPUs (AMD EPYC).", "a learned potential's quench of 6 small cells in LAMMPS (77 atoms): 323 s on 4 vCPUs (AMD EPYC).", "r²SCAN-D3 relaxation, 6 runs (77 to 81 atoms): 315 to 633 s each on 16 vCPUs (Intel Xeon).", "r²SCAN-D3 single point, 6 runs (77 to 81 atoms): 15 to 26 s each on 16 vCPUs (Intel Xeon).", "HSE06 single point, 6 runs (77 to 81 atoms): 53 to 77 s each on 16 vCPUs (Intel Xeon)."]}